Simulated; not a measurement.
{"material": "I4/mmm SrO₂(001) on P4mm PbTiO₃(100)", "family": "junctions of semiconductors and insulators", "design": {"substrate": "PbTiO3", "film": "SrO2", "fit": 1}, "method": "One abrupt interface between two stoichiometric slabs in vacuum, at 0 K, with the film strained to the substrate. Indices are on the axes of each space group's standard setting. Each crystal was relaxed beforehand in r²SCAN+rVV10 in VASP. The learned potential PET-MAD ranked its faces and endings, and with D3 chose the arrangement, and but for magnetic metals and some other magnets set the film's thinning and inner displacements and each slab's far face, which DFT holds as they are. r²SCAN+rVV10 in our DFT code (PAW, 480 eV, dipole correction) relaxed up to 6 Å on each side of the interface, and the same atoms of each slab alone, for up to three pairs of endings. The values are those of the pair with the highest work of separation less the cost of its two cuts, which is the potential's less what the bare slabs gain in DFT. Band edges are those of the unstrained bulk crystals in HSE06, plus any spin–orbit shift from r²SCAN in VASP, lined up by the atoms' potentials in each slab's middle, and followed to the interface along any field there.", "check_against_measurements": {"summary": "The valence offsets were compared with published measurements on 103 pairs, whatever face was measured, and the conduction offsets on 40, many of them derived from measured gaps. They were 0.91 and 0.93 eV off (root mean square). Half of the valence offsets were within 0.38 eV, but 19 missed by over 1 eV, and the worst by 3.9 eV. Sorted afterwards, those with a face that is said to be made neutral by a partly filled plane, or with a warning of a field, did no better than predicting no change, and those with a gap of over 6 eV were about 1.2 eV off. The work and the dipole are unchecked. About a fifth of the library was added after this comparison: most of its magnets, ordered alloys and semimetals, every crystal of over 24 atoms, and those with Pr, Nd or a noble gas.", "properties": {"valence offset": {"bar": "missed, with a mean error in a change of 0.92 eV, against a bar of 0.35 and 1.76 for predicting no change", "least_change_taken_as_resolved": "0.95 eV"}, "conduction offset": {"bar": "missed, with a mean error in a change of 0.70 eV, against a bar of 0.35 and 1.42 for predicting no change", "least_change_taken_as_resolved": "0.95 eV"}}}, "known_limit": "Our DFT code often warns that a k-mesh, which is shifted off Γ, lacks the crystal's symmetry. For 107 bulk crystals with that warning, the HSE06 gaps were within 0.1 eV of VASP's. Its effect on the slabs is untested.", "warnings": ["Nothing tests how far the two crystals would react in time, or whether this interface could be grown. Other faces, endings or oxygen contents can give very different values."], "substrate": {"formula": "PbTiO3", "space_group": "P4mm", "lattice_lengths_A": [3.895, 3.895, 4.133], "face": "(100)", "cells_in_the_ending": 1, "outer_planes_before_relaxing": "TiO₂, PbO at 1.9 Å", "on_the_relaxed_bare_face": "each element's outermost atom lies at a depth of 0.0 Å for O, 0.2 Å for Ti and 1.7 Å for Pb", "hse06_gap_eV": 2.86, "r2scan_rvv10_gap_without_spin_orbit_coupling_eV": 2.0, "spin_orbit_coupling_included": true, "bare_ionisation_energy_eV": 6.21, "bare_electron_affinity_eV": 3.35}, "film": {"formula": "SrO2", "space_group": "I4/mmm", "lattice_lengths_A": [3.532, 3.532, 6.64], "face": "(001)", "cells_in_the_ending": 1, "outer_planes_before_relaxing": "O, Sr at 0.7 Å, O at 1.5 Å", "on_the_relaxed_bare_face": "each element's outermost atom lies at a depth of 0.0 Å for O and 0.8 Å for Sr", "note": "The lattice lengths are the unstrained crystal's, and the bare levels the strained film's.", "hse06_gap_eV": 4.7, "r2scan_rvv10_gap_without_spin_orbit_coupling_eV": 3.46, "spin_orbit_coupling_included": true, "bare_ionisation_energy_eV": 5.98, "bare_electron_affinity_eV": 1.28}, "fit": "5 cells of SrO₂(001) on 4 of PbTiO₃(100), with [2-10] along [010], in 64.4 Å² and 190 atoms; the film is strained by +4.7% and −1.4% in the plane and −0.6% along its normal", "values": {"valence_offset_eV": -0.38, "conduction_offset_eV": 1.47, "work_of_separation_J_per_m2": 0.73, "shortest_distance_across_A": 2.01, "interface_dipole_eV": -0.6, "alignment": "straddling (type I), with the lower conduction edge in PbTiO₃ and the higher valence edge in PbTiO₃"}, "standard_errors": {}, "definitions": {"valence_offset_eV": "The film's valence edge less the substrate's.", "conduction_offset_eV": "The film's conduction edge less the substrate's.", "work_of_separation_J_per_m2": "The energy to part the interface into two relaxed slabs, with the film still strained.", "shortest_distance_across_A": "The shortest distance between an atom of the substrate and one of the film.", "interface_dipole_eV": "How far joining raises the film's levels against the substrate's, from where a common vacuum level puts them."}, "search": ["the learned potential PET-MAD, with D3's dispersion, relaxed 32 placings of 2 pairs of endings, and has a work of separation of 0.71 J/m² for this one", "PbTiO₃ ends, before relaxing and in one cell of its face, in TiO₂, PbO at 1.9 Å", "SrO₂ ends, before relaxing and in one cell of its face, in O, Sr at 0.7 Å, O at 1.5 Å"], "other_endings": ["in the same DFT with PbTiO₃ ending in PbO, TiO₂ at 1.9 Å, which ranks 0.32 J/m² behind: valence offset −0.93 eV, conduction offset +0.91 eV, dipole −0.13 eV and work of separation 0.42 J/m², with a bare ionisation energy of 5.17 eV for PbTiO₃ and O–Pb nearest across (its joined cell's furthest atom, of O, moved 0.33 Å)"], "bonding": "shortest distance across 2.01 Å (O–Ti, the film's atom first); contacts within 1.17 times their covalent radii and 0.7 Å of both atoms' shortest: O–Ti 4.7 per nm² at 2.01–2.44 Å, Sr–O 9.3 per nm² at 2.64–3.00 Å", "structure": {"cell_A": [[7.791, 0.0, 0.0], [0.0, 8.266, 0.0], [0.0, 0.0, 51.2]], "symbols": "Pb O Ti O O Pb O Ti O O Pb O Ti O O Pb O Ti O O Pb O Ti O O Pb O Ti O O Pb O Ti O O Pb O Ti O O Pb O Ti O O Pb O Ti O O Pb O Ti O O Pb O Ti O O Pb O Ti O O Pb O Ti O O Pb O Ti O O Pb O Ti O O Pb O Ti O O Pb O Ti O O Pb O Ti O O Pb O Ti O O O Sr O O Sr O O Sr O O Sr O O Sr O O Sr O O Sr O O Sr O O Sr O O Sr O O Sr O O Sr O O Sr O O Sr O O Sr O O Sr O O Sr O O Sr O O Sr O O Sr O O Sr O O Sr O O Sr O O Sr O O Sr O O Sr O O Sr O O Sr O O Sr O O Sr O", "substrate_atoms": 100, "positions_from_the_learned_potential_A": [[0.01, 8.09, 6.76], [1.95, 2.58, 6.75], [1.95, 2.21, 8.59], [1.94, 0.44, 8.61], [7.79, 2.58, 8.63], [0.01, 8.25, 10.62], [1.94, 2.56, 10.6], [1.95, 2.23, 12.53], [1.95, 0.44, 12.53], [0.0, 2.54, 12.53], [0.0, 0.02, 14.48], [1.95, 2.54, 14.48], [1.95, 2.23, 16.43], [1.95, 0.44, 16.43], [0.0, 2.54, 16.43], [0.0, 0.02, 18.38], [1.95, 2.54, 18.38], [1.95, 2.18, 20.26], [1.95, 0.42, 20.26], [0.02, 2.54, 20.34], [0.02, 0.17, 22.65], [2.13, 2.38, 22.18], [2.06, 2.27, 23.98], [2.03, 0.5, 24.25], [0.1, 2.43, 23.97], [0.01, 3.96, 6.76], [1.95, 6.71, 6.75], [1.95, 6.35, 8.59], [1.94, 4.57, 8.61], [7.79, 6.71, 8.63], [0.01, 4.12, 10.62], [1.94, 6.69, 10.6], [1.95, 6.36, 12.53], [1.95, 4.58, 12.53], [0.0, 6.68, 12.53], [0.0, 4.15, 14.48], [1.95, 6.68, 14.48], [1.95, 6.36, 16.43], [1.95, 4.58, 16.43], [0.0, 6.68, 16.43], [0.0, 4.15, 18.38], [1.95, 6.68, 18.38], [1.92, 6.38, 20.32], [1.94, 4.6, 20.33], [7.77, 6.67, 20.32], [7.76, 4.17, 22.23], [1.92, 6.63, 22.3], [1.86, 6.12, 24.1], [1.88, 4.37, 23.94], [7.75, 6.65, 24.34], [3.9, 8.09, 6.76], [5.84, 2.58, 6.75], [5.85, 2.21, 8.59], [5.84, 0.44, 8.61], [3.89, 2.58, 8.63], [3.9, 8.25, 10.62], [5.84, 2.56, 10.6], [5.84, 2.23, 12.53], [5.84, 0.44, 12.53], [3.9, 2.54, 12.53], [3.9, 0.02, 14.48], [5.84, 2.54, 14.48], [5.84, 2.23, 16.43], [5.84, 0.44, 16.43], [3.9, 2.54, 16.43], [3.9, 0.02, 18.38], [5.84, 2.54, 18.38], [5.83, 2.21, 20.32], [5.83, 0.45, 20.35], [3.92, 2.55, 20.25], [3.85, 0.01, 22.36], [5.82, 2.64, 22.26], [5.9, 2.36, 24.21], [5.79, 0.59, 24.21], [3.97, 2.7, 24.25], [3.9, 3.96, 6.76], [5.84, 6.71, 6.75], [5.85, 6.35, 8.59], [5.84, 4.57, 8.61], [3.89, 6.71, 8.63], [3.9, 4.12, 10.62], [5.84, 6.69, 10.6], [5.84, 6.36, 12.53], [5.84, 4.58, 12.53], [3.9, 6.68, 12.53], [3.9, 4.15, 14.48], [5.84, 6.68, 14.48], [5.84, 6.36, 16.43], [5.84, 4.58, 16.43], [3.9, 6.68, 16.43], [3.9, 4.15, 18.38], [5.84, 6.68, 18.38], [5.86, 6.42, 20.34], [5.83, 4.64, 20.33], [3.88, 6.7, 20.33], [3.98, 4.23, 22.22], [5.72, 6.69, 22.37], [5.83, 6.47, 24.26], [5.79, 4.73, 24.36], [3.63, 6.48, 24.49], [4.11, 4.42, 44.45], [4.89, 6.91, 43.66], [4.12, 4.44, 42.95], [4.89, 6.92, 41.13], [5.67, 1.13, 40.38], [4.9, 6.92, 39.64], [5.68, 1.14, 37.84], [4.9, 6.92, 37.09], [5.68, 1.14, 36.34], [4.9, 6.92, 34.54], [5.68, 1.14, 33.79], [4.9, 6.92, 33.04], [5.68, 1.14, 31.24], [4.85, 6.83, 30.5], [5.61, 0.98, 29.77], [4.91, 6.62, 27.4], [5.56, 1.04, 27.38], [5.53, 7.18, 26.17], [5.67, 1.11, 44.45], [6.45, 3.6, 43.66], [5.68, 1.13, 42.95], [6.45, 3.61, 41.13], [7.23, 6.09, 40.38], [6.46, 3.62, 39.64], [7.24, 6.1, 37.84], [6.46, 3.62, 37.09], [7.24, 6.1, 36.34], [6.46, 3.62, 34.54], [7.24, 6.1, 33.79], [6.46, 3.62, 33.04], [7.24, 6.1, 31.24], [6.4, 3.57, 30.57], [7.15, 5.9, 29.76], [6.21, 3.58, 27.33], [7.44, 6.22, 27.3], [6.53, 2.8, 26.1], [1.0, 2.77, 44.45], [1.78, 5.25, 43.66], [1.0, 2.78, 42.95], [1.77, 5.26, 41.13], [2.56, 7.74, 40.38], [1.78, 5.27, 39.64], [2.56, 7.75, 37.84], [1.79, 5.27, 37.09], [2.56, 7.75, 36.34], [1.78, 5.27, 34.54], [2.56, 7.75, 33.79], [1.78, 5.27, 33.04], [2.56, 7.75, 31.24], [1.8, 5.23, 30.46], [2.53, 7.58, 29.74], [2.03, 5.54, 27.68], [2.75, 7.82, 26.68], [1.63, 5.15, 26.27], [2.55, 7.73, 44.45], [3.34, 1.95, 43.66], [2.56, 7.74, 42.95], [3.33, 1.96, 41.13], [4.11, 4.44, 40.38], [3.34, 1.96, 39.64], [4.12, 4.44, 37.84], [3.34, 1.96, 37.09], [4.12, 4.44, 36.34], [3.34, 1.96, 34.54], [4.12, 4.44, 33.79], [3.34, 1.96, 33.04], [4.12, 4.44, 31.24], [3.31, 1.92, 30.48], [4.11, 4.31, 29.74], [3.12, 1.58, 28.0], [4.04, 4.45, 26.31], [3.27, 2.07, 26.59], [7.23, 6.07, 44.45], [0.22, 0.29, 43.66], [7.24, 6.09, 42.95], [0.21, 0.3, 41.13], [1.0, 2.78, 40.38], [0.23, 0.31, 39.64], [1.01, 2.79, 37.84], [0.23, 0.31, 37.09], [1.01, 2.79, 36.34], [0.23, 0.31, 34.54], [1.01, 2.79, 33.79], [0.23, 0.31, 33.04], [1.01, 2.79, 31.24], [0.24, 0.26, 30.53], [0.91, 2.88, 29.76], [7.78, 0.36, 28.12], [0.92, 2.65, 27.33], [0.43, 0.27, 26.7]], "relaxed_positions_A": [[0.01, 8.09, 6.76], [1.95, 2.58, 6.75], [1.95, 2.21, 8.59], [1.94, 0.44, 8.61], [7.79, 2.58, 8.63], [0.01, 8.25, 10.62], [1.94, 2.56, 10.6], [1.95, 2.23, 12.53], [1.95, 0.44, 12.53], [0.0, 2.54, 12.53], [0.0, 0.02, 14.48], [1.95, 2.54, 14.48], [1.95, 2.23, 16.43], [1.95, 0.44, 16.43], [0.0, 2.54, 16.43], [0.0, 0.02, 18.38], [1.95, 2.54, 18.38], [1.95, 2.18, 20.26], [1.96, 0.41, 20.26], [0.02, 2.54, 20.34], [-0.01, 0.15, 22.64], [2.09, 2.39, 22.19], [2.06, 2.26, 24.0], [2.02, 0.48, 24.24], [0.12, 2.47, 24.08], [0.01, 3.96, 6.76], [1.95, 6.71, 6.75], [1.95, 6.35, 8.59], [1.94, 4.57, 8.61], [7.79, 6.71, 8.63], [0.01, 4.12, 10.62], [1.94, 6.69, 10.6], [1.95, 6.36, 12.53], [1.95, 4.58, 12.53], [0.0, 6.68, 12.53], [0.0, 4.15, 14.48], [1.95, 6.68, 14.48], [1.95, 6.36, 16.43], [1.95, 4.58, 16.43], [0.0, 6.68, 16.43], [0.0, 4.15, 18.38], [1.95, 6.68, 18.38], [1.93, 6.38, 20.3], [1.94, 4.6, 20.34], [7.77, 6.67, 20.32], [7.77, 4.18, 22.22], [1.91, 6.65, 22.28], [1.85, 6.14, 24.07], [1.91, 4.39, 23.93], [7.74, 6.65, 24.33], [3.9, 8.09, 6.76], [5.84, 2.58, 6.75], [5.85, 2.21, 8.59], [5.84, 0.44, 8.61], [3.89, 2.58, 8.63], [3.9, 8.25, 10.62], [5.84, 2.56, 10.6], [5.84, 2.23, 12.53], [5.84, 0.44, 12.53], [3.9, 2.54, 12.53], [3.9, 0.02, 14.48], [5.84, 2.54, 14.48], [5.84, 2.23, 16.43], [5.84, 0.44, 16.43], [3.9, 2.54, 16.43], [3.9, 0.02, 18.38], [5.84, 2.54, 18.38], [5.84, 2.21, 20.32], [5.83, 0.45, 20.35], [3.92, 2.55, 20.28], [3.86, 0.03, 22.38], [5.86, 2.62, 22.28], [5.93, 2.39, 24.22], [5.8, 0.61, 24.23], [3.95, 2.69, 24.22], [3.9, 3.96, 6.76], [5.84, 6.71, 6.75], [5.85, 6.35, 8.59], [5.84, 4.57, 8.61], [3.89, 6.71, 8.63], [3.9, 4.12, 10.62], [5.84, 6.69, 10.6], [5.84, 6.36, 12.53], [5.84, 4.58, 12.53], [3.9, 6.68, 12.53], [3.9, 4.15, 14.48], [5.84, 6.68, 14.48], [5.84, 6.36, 16.43], [5.84, 4.58, 16.43], [3.9, 6.68, 16.43], [3.9, 4.15, 18.38], [5.84, 6.68, 18.38], [5.86, 6.42, 20.33], [5.85, 4.63, 20.33], [3.88, 6.69, 20.33], [3.96, 4.21, 22.23], [5.73, 6.69, 22.36], [5.8, 6.45, 24.25], [5.79, 4.71, 24.35], [3.65, 6.5, 24.44], [4.04, 4.36, 44.38], [4.82, 6.85, 43.58], [4.05, 4.38, 42.87], [4.81, 6.86, 41.06], [5.6, 1.07, 40.31], [4.83, 6.86, 39.57], [5.61, 1.08, 37.77], [4.83, 6.86, 37.02], [5.61, 1.08, 36.27], [4.83, 6.86, 34.47], [5.61, 1.08, 33.72], [4.83, 6.86, 32.97], [5.61, 1.08, 31.17], [4.8, 6.82, 30.44], [5.53, 1.03, 29.7], [4.83, 6.61, 27.37], [5.44, 0.96, 27.35], [5.5, 7.14, 26.16], [5.59, 1.06, 44.38], [6.38, 3.54, 43.58], [5.6, 1.07, 42.87], [6.37, 3.55, 41.06], [7.16, 6.03, 40.31], [6.38, 3.56, 39.57], [7.16, 6.04, 37.77], [6.38, 3.56, 37.02], [7.16, 6.04, 36.27], [6.38, 3.56, 34.47], [7.16, 6.04, 33.72], [6.38, 3.56, 32.97], [7.16, 6.04, 31.17], [6.35, 3.55, 30.5], [7.11, 5.92, 29.69], [6.25, 3.71, 27.3], [7.4, 6.18, 27.27], [6.28, 2.79, 26.15], [0.92, 2.71, 44.38], [1.7, 5.19, 43.58], [0.93, 2.73, 42.87], [1.7, 5.2, 41.06], [2.48, 7.69, 40.31], [1.71, 5.21, 39.57], [2.49, 7.69, 37.77], [1.71, 5.21, 37.02], [2.49, 7.69, 36.27], [1.71, 5.21, 34.47], [2.49, 7.69, 33.72], [1.71, 5.21, 32.97], [2.49, 7.69, 31.17], [1.76, 5.24, 30.36], [2.49, 7.61, 29.67], [1.98, 5.57, 27.69], [2.66, 7.8, 26.63], [1.62, 5.16, 26.29], [2.48, 7.67, 44.38], [3.26, 1.89, 43.58], [2.49, 7.69, 42.87], [3.26, 1.9, 41.06], [4.04, 4.38, 40.31], [3.27, 1.9, 39.57], [4.05, 4.38, 37.77], [3.27, 1.91, 37.02], [4.05, 4.38, 36.27], [3.27, 1.9, 34.47], [4.05, 4.38, 33.72], [3.27, 1.9, 32.97], [4.05, 4.38, 31.17], [3.24, 1.92, 30.41], [4.08, 4.34, 29.67], [2.99, 1.56, 27.94], [4.03, 4.42, 26.29], [3.2, 2.06, 26.54], [7.15, 6.02, 44.38], [0.14, 0.24, 43.58], [7.16, 6.03, 42.87], [0.14, 0.24, 41.06], [0.92, 2.73, 40.31], [0.15, 0.25, 39.57], [0.93, 2.73, 37.77], [0.15, 0.25, 37.02], [0.93, 2.73, 36.27], [0.15, 0.25, 34.47], [0.93, 2.73, 33.72], [0.15, 0.25, 32.97], [0.93, 2.73, 31.17], [0.18, 0.23, 30.47], [0.88, 2.93, 29.69], [7.69, 0.37, 28.07], [0.81, 2.63, 27.24], [0.34, 0.26, 26.66]], "largest_force_eV_per_A": 0.173}, "run_times": ["structure search with the learned potential PET-MAD and D3 (190 atoms): 417 s on 16 vCPUs (AMD EPYC).", "r²SCAN+rVV10 potentials and edges of a bulk crystal in our DFT code, 2 runs (3 to 5 atoms): 4 to 7 s each on 16 vCPUs (AMD EPYC, Intel Xeon).", "HSE06 band edges of a bulk crystal in our DFT code, 2 runs (3 to 5 atoms): 8 to 10 s each on 16 vCPUs (AMD EPYC, Intel Xeon).", "r²SCAN+rVV10 relaxation of a slab in our DFT code, 5 runs (90 to 190 atoms): 37 to 421 s each on 16 vCPUs (AMD EPYC).", "r²SCAN+rVV10 single point of a slab in our DFT code, 5 runs (90 to 190 atoms): 105 to 579 s each on 16 vCPUs (Intel Xeon)."]}